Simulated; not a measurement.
{"formula": "ZrNb2Sb", "space_group": "Cmcm", "property": "plasma frequency and Fermi velocity", "method": {"name": "r²SCAN", "program": "The DFT code and BoltzTraP2 26.3.1", "known_error": "In our tests on 28 metals, its plasma frequencies missed the measured ones by 13% in the median and were mostly too high, most of all in the magnets Fe and FeSn, at 1.7 and 2.6 times the measured."}, "notes": ["BoltzTraP2 interpolated the bands from 1551 irreducible k-points. The sums over the Fermi surface are at 300 K, without spin–orbit coupling. The plasma frequency is Drude's, unscreened. All electrons are taken to have one mean free path λ, which isn't calculated. Correlations that make electrons heavier are left out."], "caution": "The crystal's structure or ground state is in some doubt; see the notes after the results.", "structure": {"cell": {"a": 3.623, "b": 20.237, "c": 4.434}, "sites": [["Zr", "4c", 0, 0.1927, 0.25], ["Nb", "4c", 0, 0.5617, 0.25], ["Nb", "4c", 0, 0.9472, 0.25], ["Sb", "4c", 0, 0.3383, 0.25]], "relaxed_in": "r²SCAN", "starting_structure": "a guess, made by putting other elements into another crystal's structure, and relaxing or resizing it with learned potentials"}, "values": {"plasma_frequency_eV": 3.31, "rms_fermi_velocity_1e5_m_per_s": 3.75, "resistivity_times_mean_free_path_1e-16_ohm_m2": 18.7, "lowest_plasma_frequency_eV": 1.8, "highest_plasma_frequency_eV": 3.92, "resistivity_times_mean_free_path_along_best_axis_1e-16_ohm_m2": 12.8, "resistivity_times_mean_free_path_along_worst_axis_1e-16_ohm_m2": 55.9}, "ground_state": {"method": "r²SCAN", "program": "dft", "energy_above_hull_meV_per_atom": 4, "magnetic_order": "none"}, "notes_on_the_results": {"notes": ["The plasma frequency is 3.92 eV along a, 3.78 along c and 1.80 along b, with a root mean square of 3.31. On their own k-mesh, these sums have 0.61 states per eV and atom at the Fermi level.", "The resistivity times λ is 12.8 × 10⁻¹⁶ Ω m² along a, 15.5 along c and 55.9 along b, with a harmonic mean of 18.7.", "The remaining notes are on the crystal's structure and ground state.", "Learned potentials relaxed some other structures of this formula and put them higher, and DFT didn't calculate them, so one may still be lower."]}, "run_times": {"this_property": ["r²SCAN single point with band energies, 7 runs (8 atoms, 384 k-points): from 8 s (bands at 238 k-points) to 27 s (bands at 1,551 k-points) on 16 vCPUs (AMD EPYC), summing to 94 s.", "BoltzTraP2, band interpolation and Boltzmann transport, 4 runs (8 atoms, 8 bands): from 4 s (108 irreducible k-points) to 16 s (1,551 irreducible k-points) on 4 vCPUs (AMD EPYC), summing to 29 s.", "Together these used 27 vCPU-minutes."]}}